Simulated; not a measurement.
{"reaction": "Ti(N(CH3)2)2Cl2 + SiH3 → Ti(N(CH3)2)2Cl + SiH3Cl", "what": "Abstraction in the gas: SiH3 takes Cl from Ti.", "about": "One reaction of two uncharged molecules in the gas. The first is a precursor for atomic layer or chemical vapour deposition, a fragment of one or the product of its earlier exchanges, and the other a co-reactant, etchant, by-product or radical that it may meet. Such reactions run where doses overlap, and are only analogues of those on a surface. The reaction was listed by rule, so the same pair may react faster in another way, and its molecules may never have been made. Each is taken as a monomer, though some, such as BH3 and many of Al's, dimerise. Formulas show which atoms are joined, and no multiple bonds.", "method": {"program": "PySCF 2.15.1, in Gaussian basis sets with density fitting. Elements beyond Kr have scalar-relativistic core potentials, and lighter ones no relativity.", "search": "The learned potential OrbMol-v2 searched each molecule's shapes, conformers and spins. It sought the path from random guesses with the bonds half made, and by drawing the free molecules together, and followed each saddle down on both sides. Isomers of one complex are taken to interconvert freely.", "structures": "The lowest few forms of each molecule and the lowest path's saddles were relaxed in ωB97X-D3(BJ), in def2-TZVP with def2-SVP on C and H. So were that path's intermediates, and the reactants' complex and the deepest one where the potential binds them by over 34 kJ/mol, in one whole spin. That functional also gave the harmonic vibrations (by finite differences), the dipoles, the Mayer bond orders and the Hirshfeld charges, whose free atoms are spherical, spin-restricted Hartree–Fock ones.", "energies": "Single points on those structures in def2-TZVPD, with no counterpoise correction. ωB97M-V is the main method, and each molecule has the spin that is lowest in it. Open shells are unrestricted, and so is a singlet saddle, pair's complex or molecule with a partly filled d shell, where ωB97X-D3(BJ) finds that lower. Those states were tested for stability only in that functional, from which the others start. The d⁰ molecules of Cr, Ru and Os were tested too, unless a doubt says otherwise, but are taken as open shells only where all four functionals prefer that by 8 kJ/mol or more, since exact exchange favours it. Other singlet molecules are restricted and untested. r²SCAN has no exact exchange, and usually puts barriers too low. Spin–orbit coupling is left out, but for the levels of free O, OH and halogen atoms, which are from separate first-order PBE0 runs in our DFT code.", "thermal_terms": "Ideal gases at 1 bar, of rigid rotors with unscaled harmonic vibrations, each in one conformer. The entropy of modes under about 100 cm⁻¹ is damped by Grimme's formula. All the methods share these terms.", "rates": "Transition-state theory from the free reactants over each saddle, with Eckart's tunnelling. That is in series with their meeting, as hard spheres 5 Å across, and with the products' parting, by detailed balance with such a meeting (or for a single product, with its falling apart at kT/h). They're forward rates, in the limit of high pressure, with any complex in a steady state. An error of 10 kJ/mol changes one eightfold at 300 °C. The shared entropies' error can be tenfold too, and isn't in the spread."}, "known_errors": ["Against measurements on small molecules, ωB97M-V missed three of our five marks. Its reaction enthalpies are off by 7 kJ/mol on average (8%) in 27 cases with no transition metal, which passed, and by 20 (24%) in 14 with one, which missed. Its 16 rates of abstraction are off threefold on average, which passed. Its 12 other rates are off twentyfold, and their changes between like cases by 106%, which missed. The worst are its only two of transition metals: Ti(NMe2)4 with NH3 is ten million times too slow, for no known reason, and Fe(CO)4 with H2, which changes spin, 20,000 times too fast. Its 20 activation energies are off by 7 kJ/mol (42%), which missed. In that order CCSD(T), which lacks that Ti case, is off by 6%, 16%, elevenfold, eightfold and 21%. Four more cases have no calculated rate. Nearly all the rates are of silanes and germanes, and none is of Mo, W, Ru, Rh or Ir, nor of an exchange between centres, a silylation, an addition to an oxo or a transfer of O.", "In 47 random cases with a rate, most of them small, a separate search from other random starts gave one over ten times higher in 1 (2%), by 300,000 times, and over ten times lower in 2.", "DFT refines only the potential's lowest saddle for a stage, unless that fails. "], "molecules": {"Ti(N(CH3)2)2Cl2": {"spin": "singlet", "reacting_bonds": ["Ti–Cl 2.23 Å, order 1.03"], "dipole_D": 4.69, "symmetry_number": 1}, "SiH3": {"spin": "doublet", "dipole_D": 0.01, "symmetry_number": 3}, "Ti(N(CH3)2)2Cl": {"spin": "doublet", "dipole_D": 3.63, "symmetry_number": 2}, "SiH3Cl": {"spin": "singlet", "reacting_bonds": ["Si–Cl 2.05 Å, order 1.13"], "charges_e": ["Si +0.34"], "dipole_D": 1.34, "symmetry_number": 3}}, "reaction_enthalpy_at_298_K_kJ_mol": {"ωB97M-V": -40.6, "PW6B95-D3(BJ)": -24.4, "PBE0-D3(BJ)": -15.6, "r²SCAN-D4": 13.9, "range": "54.5 kJ/mol, 231% of their mean size", "signs": "differ"}, "of_which_zero_point_kJ_mol": 6.6, "reaction_entropy_at_298_K_J_mol_K": 9.2, "ωB97M-V_reaction_free_energy_at_1_bar_kJ_mol": {"100 °C": -44.0, "200 °C": -44.6, "300 °C": -45.0, "400 °C": -45.4}, "paths": [{"whole_spin": "doublet", "tries": 336, "path": "The lowest found. A lower one may exist.", "stages": [{"saddle_between": "the reactants' complex and the products' complex, by descents on the potential, whose saddle is like this one", "imaginary_mode_cm-1": "148i", "enthalpy_over_the_free_reactants_at_298_K_kJ_mol": {"ωB97M-V": -1.9, "PW6B95-D3(BJ)": -8.9, "PBE0-D3(BJ)": -4.9, "r²SCAN-D4": 5.9, "range": "14.8 kJ/mol, of values near zero", "signs": "differ"}, "of_which_zero_point_kJ_mol": 9.5, "entropy_at_298_K_J_mol_K": -168.0, "parting": ["Ti–Cl 2.38 Å, order 0.69"], "forming": ["Si–Cl 2.43 Å, order 0.49"], "other_bonds_between_the_two": ["Ti–Si 2.70 Å, order 0.47"], "charge_on_the_first_reactants_atoms_e": -0.03, "spin_on_them": 0.68, "structure_Å": "Ti 0.00 0.00 0.00; C 1.51 -0.22 -2.41; H 2.18 -1.06 -2.66; H 1.78 0.65 -3.03; H 0.48 -0.52 -2.68; N 1.58 0.10 -0.99; C 2.91 0.44 -0.53; H 3.29 1.34 -1.05; H 2.90 0.64 0.55; H 3.62 -0.39 -0.73; C -0.66 -2.78 -0.74; H -1.32 -2.98 -1.61; H 0.38 -2.72 -1.11; H -0.72 -3.66 -0.08; N -1.03 -1.57 -0.05; C -2.38 -1.57 0.47; H -2.59 -0.62 0.99; H -2.53 -2.38 1.20; H -3.13 -1.69 -0.34; Cl -1.47 1.24 -1.41; Cl 0.32 0.49 2.18; Si 0.31 2.63 -0.51; H 1.50 2.69 0.39; H 0.78 2.96 -1.88; H -0.68 3.59 -0.01"}], "lowest_complexes_found": [{"what": "the products' complex", "enthalpy_over_the_free_reactants_at_298_K_kJ_mol": {"ωB97M-V": -76.2, "PW6B95-D3(BJ)": -59.6, "PBE0-D3(BJ)": -48.8, "r²SCAN-D4": -7.6, "range": "68.6 kJ/mol, 143% of their mean size", "signs": "agree"}, "entropy_at_298_K_J_mol_K": -142.3, "parting": ["Ti–Cl 2.54 Å, order 0.35"], "forming": ["Si–Cl 2.12 Å, order 0.91"], "charge_on_the_first_reactants_atoms_e": -0.17, "spin_on_them": 0.99}, {"what": "the reactants' complex", "enthalpy_over_the_free_reactants_at_298_K_kJ_mol": {"ωB97M-V": -13.1, "PW6B95-D3(BJ)": -23.9, "PBE0-D3(BJ)": -22.6, "r²SCAN-D4": -17.1, "range": "10.8 kJ/mol, 56% of their mean size", "signs": "agree"}, "entropy_at_298_K_J_mol_K": -150.8, "parting": ["Ti–Cl 2.26 Å, order 1.02"], "forming": ["Si–Cl 3.25 Å, order 0.04"], "other_bonds_between_the_two": ["Ti–Si 2.85 Å, order 0.35"], "charge_on_the_first_reactants_atoms_e": 0.0, "spin_on_them": 0.39}]}], "rates": {"°C": [100, 200, 300, 400], "log10_rate_constant_cm3_per_molecule_and_s": {"ωB97M-V": [-15.0, -14.9, -14.8, -14.7], "PW6B95-D3(BJ)": [-14.0, -14.1, -14.2, -14.2], "PBE0-D3(BJ)": [-14.6, -14.6, -14.5, -14.5], "r²SCAN-D4": [-16.1, -15.8, -15.5, -15.3], "range": [2.1, 1.7, 1.3, 1.1]}, "ωB97M-V_log10_chance_per_collision": [-5.6, -5.6, -5.5, -5.5], "ωB97M-V_limited_at_300_°C_by": "a saddle", "ωB97M-V_tunnelling_factor_at_the_highest_saddle": [1.0, 1.0, 1.0, 1.0]}, "doubts": ["Some of these results are doubtful; see the notes after them."], "notes_on_the_results": {"doubts": ["Its highest saddle lies below the free reactants in electronic energy, where transition-state theory overstates the rate. No barrier was sought on the way into the complex before it."]}, "run_times": ["search over shapes, conformers and spins, with the learned potential OrbMol-v2, 4 runs (4 to 21 atoms): 12 to 84 s each on 4 vCPUs (AMD EPYC).", "ωB97X-D3(BJ) relaxations and vibrations, and single points in four functionals, in PySCF, 2 runs (20 to 21 atoms): 2,539 to 2,756 s each on 8 vCPUs (AMD EPYC).", "ωB97X-D3(BJ) relaxations and vibrations, and single points in four functionals, in PySCF, 2 runs (4 to 5 atoms): 22 to 37 s each on 4 vCPUs (AMD EPYC).", "search for a reaction's path, with the learned potential OrbMol-v2, 2 runs (25 atoms): 1,003 to 1,223 s each on 16 vCPUs (AMD EPYC, Intel Xeon).", "ωB97X-D3(BJ) saddle search and vibrations, and single points in four functionals, in PySCF (25 atoms): 4,928 s on 16 vCPUs (AMD EPYC).", "ωB97X-D3(BJ) relaxation of a complex, its vibrations, and single points in four functionals, in PySCF, 2 runs (25 atoms): 3,864 to 5,690 s each on 16 vCPUs (AMD EPYC)."]}